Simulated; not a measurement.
{"title": "Diffusion of Ga through NiSi₂, as an interstitial", "series": ["Ga in silicides, between the sites", "Guests in NiSi₂, between the sites"], "method": "Plane-wave PAW DFT in our DFT code, in a neutral periodic cell of the ideal crystal, of fixed size, at 0 K, with no zero-point energy or spin–orbit coupling. The learned potential PET-MAD-S 1.6 proposed starting structures, and gives none of the values. r²SCAN relaxed them with quicker settings: a 2×2×2 k-mesh, a smearing of 0.2 eV, coarser grids, larger cores for a host's late metals, and plane waves that fade out around 390 eV. r²SCAN's energies are single points at those structures, on a 5×5×5 mesh (interpolated from a coarser one) with that cutoff at 510 eV and a search for lower electronic and magnetic states, and are extrapolated from a smearing of 0.1 eV to none. PBEsol, RPBE and optB86b-vdW gave single points on the coarse mesh, with spin only where r²SCAN has moments and with those structures stretched to each one's own lattice, and take r²SCAN's correction for the mesh.", "search": "The potential found 13 forms and tried 86 paths between them. r²SCAN then made 31 relaxations, screened the saddles that could matter by single points, and made 21 climbing-image elastic bands, from bent starts. No saddle's vibrations were calculated. The search lets the guest push out a host atom that stays near, but adds no other defect to the ideal crystal. This is diffusion through the perfect lattice, while in a real film grain boundaries are often much faster.", "definitions": "The migration barrier is the highest saddle of the lowest path found on which the guest can travel without end, over the defect's lowest form. The highest saddle over the guest's own element is the solution energy plus the barrier. The guest comes from orthorhombic (α) Ga. A relaxation volume is by how much the defect would swell a free crystal, and directions are on the conventional cell's three axes.", "known_errors": "Interstitials' barriers in compounds haven't been checked against measurements. In tests, a final mesh 1.6 times as dense moved 9 barriers by 0.01 eV on average (0.4% of their size, and 0.03 eV at most), and 21 vacancies' formation energies by 0.03 eV on average (1.4% of their size, and 0.13 eV at most). Cells of twice the size moved 14 barriers by 0.09 eV on average (3.0% of their size, and 0.39 eV at most), and 12 vacancies' formation energies by 0.07 eV on average (2.3% of their size, and 0.29 eV at most). VASP in our DFT code's place moved 7 barriers by 0.01 eV on average (0.3% of their size, and 0.02 eV at most), and 4 vacancies' formation energies by 0.01 eV on average (0.3% of their size, and 0.02 eV at most). The search can miss a lower path or form. Of 53 routes that a test searched again, twice as hard and with other potentials, 4 ended with a saddle or a resting form over 0.1 eV lower, and 2 with one that much higher, by up to 23% of the barrier. ", "host": {"name": "NiSi₂", "structure": "fluorite", "space_group": "Fm-3m (225)", "r²SCAN lattice constants, Å": [5.386, 5.386, 5.386], "r²SCAN bulk modulus, GPa": 161, "supercell": "192 sites, at least 15.23 Å from their images", "formation energy, eV per atom": {"r²SCAN": -0.35, "PBEsol": -0.45, "RPBE": -0.31, "optB86b-vdW": -0.33}, "r²SCAN mean Bader charges, e": {"Ni": -0.97, "Si": 0.49}, "r²SCAN chemical potentials, in eV from the pure elements'": {"Ni-rich (where Si vacancies cost nothing)": {"Ni": -0.71, "Si": -0.17}, "Si-rich": {"Ni": -1.05, "Si": 0.0}}}, "values": {"migration barrier, eV": {"r²SCAN": 1.4, "PBEsol": 1.31, "RPBE": 1.35, "optB86b-vdW": 1.28}, "solution energy, eV": {"r²SCAN": 4.3, "PBEsol": 3.67, "RPBE": 3.46, "optB86b-vdW": 3.64}, "highest saddle over the guest's own element, eV": {"r²SCAN": 5.7, "PBEsol": 4.98, "RPBE": 4.81, "optB86b-vdW": 4.92}, "directions": "That barrier is for travel in all three dimensions.", "agreement": "r²SCAN, PBEsol, RPBE and optB86b-vdW put the migration barrier from 1.28 to 1.40 eV, a spread of 9% of r²SCAN's value."}, "rates": {"about": "Each is log₁₀ of a rate in s⁻¹, as ν exp(−E/kT) with that functional's energy. ν is 3.7 THz, the frequency in a sine-shaped well of the limiting hop's r²SCAN height, length and mass. That leaves out the entropy and the number of equivalent hops, which can add two or more decades, and an error of 0.1 eV is 0.75 decades at 400 °C.", "one interstitial's passages over the highest saddle": {"100 °C": {"r²SCAN": -6.4, "PBEsol": -5.1, "RPBE": -5.6, "optB86b-vdW": -4.8}, "400 °C": {"r²SCAN": 2.1, "PBEsol": 2.8, "RPBE": 2.5, "optB86b-vdW": 3.0}, "800 °C": {"r²SCAN": 6.0, "PBEsol": 6.4, "RPBE": 6.2, "optB86b-vdW": 6.5}}}, "the lowest form, in r²SCAN": {"form": "The guest is on a site of Si, 0.01 Å from its centre. An atom of Si (4.1 Å from the guest) lies off the sites, 2.24 Å from an atom of Si.", "guest's nearest atoms' distances, Å": {"Ni": [2.39, 2.39, 2.45, 2.47], "Si": [2.54, 2.68, 2.7, 2.7, 2.72, 2.72]}, "guest's Bader charge, e": 0.46, "guest's Bader volume, Å³": 12.8, "guest's moment, μB": 0.0, "relaxation volume, Å³": 19.8, "atoms around the guest (x y z from it, Å)": "Ni -1.39 1.38 1.37; Ni 1.38 -1.39 1.37; Ni -1.41 -1.41 -1.42; Ni 1.49 1.49 -1.28; Si 0.23 0.23 -2.52; Si 0.00 0.00 2.68; Si -2.70 0.00 -0.02; Si 0.00 -2.70 -0.02; Si 0.01 2.72 0.02; Si 2.72 0.01 0.03"}, "the highest saddle, in r²SCAN": {"on a hop in which": "the guest moves 2.17 Å and an atom of Si moves 2.16 Å", "guest's nearest atoms' distances, Å": {"Si": [2.28, 2.36, 2.36, 2.51, 2.69, 2.73, 2.73], "Ni": [2.36, 2.5, 2.51]}, "guest's Bader charge, e": 0.08, "guest's Bader volume, Å³": 11.9, "guest's moment, μB": 0.0, "relaxation volume, Å³": 21.6, "atoms around the guest (x y z from it, Å)": "Si -0.32 1.60 1.60; Si -0.90 -1.92 1.03; Si -0.90 1.03 -1.92; Ni -2.25 -0.50 -0.50; Ni 0.58 2.39 -0.46; Ni 0.58 -0.46 2.39; Si 2.04 1.03 1.03; Si -0.82 -1.81 -1.81; Si 1.89 -1.74 0.93; Si 1.89 0.93 -1.75; Si 1.82 -1.68 -1.68; Ni 0.52 -0.39 -3.17; Ni 0.52 -3.17 -0.39; Ni 3.32 -0.37 -0.37"}, "path": {"about": "Energies here are r²SCAN's with the quicker settings, over form A, which is the lowest with the final ones. These hops can be repeated without end, and each round advances the guest by 3.81 Å along [1 -1 0] on average.", "forms": {"A": {"energy, eV": 0.0, "form": "The guest is on a site of Si, 0.01 Å from its centre. An atom of Si (4.1 Å from the guest) lies off the sites, 2.24 Å from an atom of Si."}, "B": {"energy, eV": 0.04, "form": "The guest is on a site of Si, 0.11 Å from its centre. An atom of Si (2.6 Å from the guest) lies off the sites, 2.24 Å from an atom of Si."}, "C": {"energy, eV": 0.05, "form": "The guest is on a site of Si, 0.22 Å from its centre. An atom of Si (2.5 Å from the guest) lies off the sites, 2.25 Å from an atom of Si."}, "D": {"energy, eV": 0.67, "form": "The guest lies off the sites, 2.12 Å from the nearest."}}, "hops": [{"from": "B", "to": "C", "in which": "an atom of Si moves 0.51 Å", "top, eV": 0.07}, {"from": "C", "to": "D", "in which": "the guest moves 2.17 Å and an atom of Si moves 2.16 Å", "top, eV": 1.37}, {"from": "D", "to": "C", "in which": "the guest moves 2.17 Å and an atom of Si moves 2.16 Å", "top, eV": 1.37}, {"from": "C", "to": "B", "in which": "an atom of Si moves 0.51 Å", "top, eV": 0.07}]}, "run_times": ["r²SCAN relaxation of the perfect supercell, in our DFT code (192 atoms): 103 s on 16 vCPUs (AMD EPYC).", "r²SCAN single points at the full cutoff, on the fine mesh with a search for lower electronic states, and on the coarse mesh, in our DFT code, 4 runs (192 to 193 atoms): 65 to 99 s each on one H100.", "single points in PBEsol, RPBE, optB86b-vdW, in our DFT code, 2 runs (192 to 193 atoms): 13 to 36 s each on one H100.", "relaxations of a reference crystal or molecule in each functional, in our DFT code, 8 runs (1 to 8 atoms): 6 to 79 s each on 8 vCPUs (AMD EPYC).", "a search for forms and paths with the learned potential PET-MAD-S 1.6, which only proposes structures, 2 runs (193 atoms): 3,591 to 5,112 s each on 16 vCPUs (AMD EPYC, Intel Xeon).", "a stretch of the search for the lowest path, which is many r²SCAN relaxations and elastic bands, in our DFT code (193 atoms): 733 s on one H100."]}